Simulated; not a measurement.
{"formula": "Rb2Ra2O3", "space_group": "C2/m", "property": "orbital make-up of the electronic states", "method": {"name": "r²SCAN+rVV10, with Löwdin's projections of the states", "program": "our DFT code", "known_error": "In our tests on 61 crystals, our DFT code and VASP agreed within 0.05 eV on a centre and 1 point on a share nine times in ten, but another choice of orbitals often changes a share by 10 to 60% of itself, and typically moves a centre by 0.1 eV, or by 0.3 for an early metal's d and 0.7 for a metal's p."}, "notes": ["Our DFT code projects the states on free atoms' orbitals, made orthogonal by Löwdin's method, and our own script averages over energy, so counts and shares are approximate.", "A shell's centre is the mean energy of the middle 80% of its filled states, over all its element's atoms, and its marks are the means around their 10% and 90% points. Its count includes its share of the bonds, so a formally empty shell has one too.", "What a shell has below the lowest energy that is counted, as in the 2s bands of N, O and F, is left out, so its count can be short.", "Energies are from the valence-band top, and states are counted down to −12 eV, or −17 for Rb 4p. A shell may have gaps between its marks, so its centre is a mean and needn't be a level. Weight in a distant band can pull a mark far out, and the centre too.", "The shares of the highest filled and the lowest empty state are means over any states that are degenerate with them. Those within 0.3 eV can differ, since a flatter band nearby can outweigh that state.", "The empty d shell of Ra is projected on for the shares, and not for the counts.", "The d shell of Ra is wide enough to take in part of the neighbours' states, so its weight in the filled states can be too high.", "These states are calculated without spin–orbit coupling, which would split Rb 4p.", "The remaining notes are on the crystal's structure and ground state.", "Nearly all the compounds of Ra from which the hull is built are copies of like elements' compounds, so a missing competing phase is likelier than usual."], "caution": "Some of these results are doubtful; see the notes after them.", "values": {"filled_shells": {"Rb 4p": {"electrons_per_atom": 6.0, "centre_eV": -11.12, "lower_mark_eV": -11.5, "upper_mark_eV": -10.6}, "O 2p": {"electrons_per_atom": 5.4, "centre_eV": -0.97, "lower_mark_eV": -1.8, "upper_mark_eV": -0.3}}, "shares_within_0.3_eV_of_the_valence_band_top_percent": {"O 2p": 86, "Ra 6d": 4, "the rest": 10}, "shares_within_0.3_eV_of_the_conduction_band_bottom_percent": {"Ra 6d": 17, "O 2p": 9, "the rest": 75}, "shares_of_the_highest_filled_state_percent": {"O 2p": 88, "Ra 6d": 2, "the rest": 10}, "shares_of_the_lowest_empty_state_percent": {"Ra 6d": 14, "O 2p": 4, "the rest": 82}}, "structure": {"cell": {"a": 13.495, "b": 4.025, "c": 6.976, "beta": 102.81}, "sites": [["Rb", "4i", 0.1483, 0, 0.3657], ["Ra", "4i", 0.3758, 0, 0.1053], ["O", "2a", 0, 0, 0], ["O", "4i", 0.2432, 0, 0.7813]], "relaxed_in": "r²SCAN+rVV10", "starting_structure": "a guess, made by putting other elements into another crystal's structure, with its cell estimated from like compounds, by learned potentials and a fit to DFT's volumes"}, "ground_state": {"method": "r²SCAN+rVV10", "program": "our DFT code", "energy_above_hull_meV_per_atom": 34, "magnetic_order": "none"}, "notes_on_the_results": {"notes": ["The highest energy at which Rb 4p holds most of the states is −10.63 eV, and the next band begins 0.20 eV above that.", "The rest of the states lies in shells that aren't named, such as most elements' outer s, or in no orbital, as between the atoms. At the conduction-band bottom it is so large that the named shells are a poor description. Most metals' empty p shells aren't projected on, so their neighbours' counts and shares take in part of that weight.", "The remaining notes are on the crystal's structure and ground state.", "At its size, the gap in r²SCAN+rVV10 is typically 20 to 40% too narrow, by our tests, and can be under half the real one."]}, "run_times": {"this_property": ["Our DFT code, r²SCAN+rVV10 single point with density of states, 2 runs (7 atoms, 320 k-points, 1,800-point k-mesh for the density of states): 29 to 58 s each on 16 vCPUs.", "Of these, the runs added for the analysis of the shells (methods run: r²SCAN+rVV10) used 15 vCPU-minutes.", "Of these, the runs added for the analysis of the band edges (methods run: r²SCAN+rVV10) used 7.7 vCPU-minutes.", "A calculation may also rest on runs that weren't added for it."]}}